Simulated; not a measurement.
{"material": "I-42d ZnSnSb₂(110) on F-43m YNiSb(110)", "family": "junctions of semiconductors and insulators", "design": {"substrate": "YNiSb", "film": "ZnSnSb2", "fit": 1}, "method": "One abrupt interface between two stoichiometric slabs in vacuum, at 0 K, with the film strained to the substrate. Indices are on the axes of each space group's standard setting. Each crystal was relaxed beforehand in r²SCAN+rVV10 in VASP. The learned potential PET-MAD ranked its faces and endings, and with D3 chose the arrangement, and but for magnetic metals and some other magnets set the film's thinning and inner displacements and each slab's far face, which DFT holds as they are. r²SCAN+rVV10 in our DFT code (PAW, 480 eV, dipole correction) relaxed up to 6 Å on each side of the interface, and the same atoms of each slab alone, for up to three pairs of endings. The values are those of the pair with the highest work of separation less the cost of its two cuts, which is the potential's less what the bare slabs gain in DFT. Band edges are those of the unstrained bulk crystals in HSE06, plus any spin–orbit shift from r²SCAN in VASP, lined up by the atoms' potentials in each slab's middle, and followed to the interface along any field there.", "check_against_measurements": {"summary": "The valence offsets were compared with published measurements on 103 pairs, whatever face was measured, and the conduction offsets on 40, many of them derived from measured gaps. They were 0.91 and 0.93 eV off (root mean square). Half of the valence offsets were within 0.38 eV, but 19 missed by over 1 eV, and the worst by 3.9 eV. Sorted afterwards, those with a face that is said to be made neutral by a partly filled plane, or with a warning of a field, did no better than predicting no change, and those with a gap of over 6 eV were about 1.2 eV off. The work and the dipole are unchecked. About a fifth of the library was added after this comparison: most of its magnets, ordered alloys and semimetals, every crystal of over 24 atoms, and those with Pr, Nd or a noble gas.", "properties": {"valence offset": {"bar": "missed, with a mean error in a change of 0.92 eV, against a bar of 0.35 and 1.76 for predicting no change", "least_change_taken_as_resolved": "0.95 eV"}, "conduction offset": {"bar": "missed, with a mean error in a change of 0.70 eV, against a bar of 0.35 and 1.42 for predicting no change", "least_change_taken_as_resolved": "0.95 eV"}}}, "known_limit": "Our DFT code often warns that a k-mesh, which is shifted off Γ, lacks the crystal's symmetry. For 107 bulk crystals with that warning, the HSE06 gaps were within 0.1 eV of VASP's. Its effect on the slabs is untested.", "warnings": ["Nothing tests how far the two crystals would react in time, or whether this interface could be grown. Other faces, endings or oxygen contents can give very different values."], "caution": "Some of these results are doubtful; see the notes after them.", "substrate": {"formula": "YNiSb", "space_group": "F-43m", "lattice_lengths_A": [6.312, 6.312, 6.312], "face": "(110)", "cells_in_the_ending": 1, "outer_planes_before_relaxing": "YNiSb, YNiSb at 2.2 Å", "on_the_relaxed_bare_face": "each element's outermost atom lies at a depth of 0.0 Å for Sb, 0.1 Å for Y and 0.3 Å for Ni", "hse06_gap_eV": 0.4, "r2scan_rvv10_gap_without_spin_orbit_coupling_eV": 0.4, "spin_orbit_coupling_included": true, "bare_ionisation_energy_eV": 3.8, "bare_electron_affinity_eV": 3.4}, "film": {"formula": "ZnSnSb2", "space_group": "I-42d", "lattice_lengths_A": [6.287, 6.287, 12.616], "face": "(110)", "cells_in_the_ending": 1, "outer_planes_before_relaxing": "ZnSnSb₂, ZnSnSb₂ at 2.3 Å", "on_the_relaxed_bare_face": "each element's outermost atom lies at a depth of 0.0 Å for Sb, 0.8 Å for Sn and 0.8 Å for Zn", "note": "The lattice lengths are the unstrained crystal's, and the bare levels the strained film's.", "hse06_gap_eV": 0.36, "r2scan_rvv10_gap_without_spin_orbit_coupling_eV": 0.23, "spin_orbit_coupling_included": true, "bare_ionisation_energy_eV": 4.61, "bare_electron_affinity_eV": 4.25}, "fit": "1 cell of ZnSnSb₂(110) on 2 of YNiSb(110), with [1-11] along [1-1-2], in 56.3 Å² and 100 atoms; the film is strained by +0.4% and +0.1% in the plane and +0.0% along its normal", "values": {"valence_offset_eV": -0.12, "conduction_offset_eV": -0.16, "work_of_separation_J_per_m2": 1.84, "shortest_distance_across_A": 2.62, "interface_dipole_eV": 0.69, "alignment": "between types I and II, as the two valence edges are nearly level"}, "standard_errors": {}, "definitions": {"valence_offset_eV": "The film's valence edge less the substrate's.", "conduction_offset_eV": "The film's conduction edge less the substrate's.", "work_of_separation_J_per_m2": "The energy to part the interface into two relaxed slabs, with the film still strained.", "shortest_distance_across_A": "The shortest distance between an atom of the substrate and one of the film.", "interface_dipole_eV": "How far joining raises the film's levels against the substrate's, from where a common vacuum level puts them."}, "search": ["the learned potential PET-MAD, with D3's dispersion, relaxed 32 placings, and has a work of separation of 1.81 J/m² for this one", "YNiSb ends, before relaxing and in one cell of its face, in YNiSb, YNiSb at 2.2 Å", "ZnSnSb₂ ends, before relaxing and in one cell of its face, in ZnSnSb₂, ZnSnSb₂ at 2.3 Å"], "other_endings": [], "bonding": "shortest distance across 2.62 Å (Sb–Ni, the film's atom first); contacts within 1.17 times their covalent radii and 0.7 Å of both atoms' shortest: Sb–Ni 3.5 per nm² at 2.62–2.64 Å, Zn–Sb 1.8 per nm² at 2.75 Å, Zn–Y 1.8 per nm² at 2.89 Å, Sn–Sb 1.8 per nm² at 2.90 Å, Sn–Y 1.8 per nm² at 3.05 Å, Sb–Y 7.1 per nm² at 3.09–3.22 Å", "structure": {"cell_A": [[4.463, 6.312, 0.0], [-4.463, 6.312, 0.0], [0.0, 0.0, 56.0]], "symbols": "Y Ni Sb Y Ni Sb Y Ni Sb Y Ni Sb Y Ni Sb Y Ni Sb Y Ni Sb Y Ni Sb Y Ni Sb Y Ni Sb Y Ni Sb Y Ni Sb Y Ni Sb Y Ni Sb Y Ni Sb Y Ni Sb Y Ni Sb Y Ni Sb Y Ni Sb Y Ni Sb Sb Zn Sn Sb Sb Zn Sn Sb Sb Zn Sn Sb Sb Zn Sn Sb Sb Zn Sn Sb Sb Zn Sn Sb Sb Zn Sn Sb Sb Zn Sn Sb Sb Zn Sn Sb Sb Zn Sn Sb", "substrate_atoms": 60, "positions_from_the_learned_potential_A": [[2.23, 3.2, 6.73], [-0.0, 1.51, 6.92], [-2.23, 6.38, 6.67], [0.0, 12.62, 8.98], [2.23, 4.71, 8.97], [-0.0, 3.17, 8.96], [2.23, 3.16, 11.2], [0.0, 1.58, 11.2], [-2.23, 6.31, 11.2], [0.0, 0.0, 13.44], [2.23, 4.73, 13.44], [0.0, 3.16, 13.44], [-2.23, 9.47, 15.67], [0.0, 1.58, 15.67], [-2.23, 6.31, 15.67], [0.0, 0.0, 17.9], [2.23, 4.73, 17.9], [0.0, 3.16, 17.9], [2.23, 3.16, 20.13], [0.0, 1.58, 20.13], [-2.23, 6.31, 20.13], [-4.46, 6.31, 22.35], [2.23, 4.74, 22.35], [-0.0, 3.16, 22.34], [2.21, 3.15, 24.59], [-0.0, 1.59, 24.54], [-2.23, 6.31, 24.58], [-0.02, 0.07, 26.75], [2.24, 4.74, 26.81], [0.0, 3.22, 26.84], [-2.23, 3.2, 6.73], [-0.0, 7.82, 6.92], [2.23, 6.38, 6.67], [0.0, 6.31, 8.98], [-2.23, 4.71, 8.97], [-0.0, 9.48, 8.96], [-2.23, 3.16, 11.2], [0.0, 7.89, 11.2], [2.23, 6.31, 11.2], [0.0, 6.31, 13.44], [-2.23, 4.73, 13.44], [0.0, 9.47, 13.44], [-2.23, 3.16, 15.67], [-0.0, 7.89, 15.67], [2.23, 6.31, 15.67], [0.0, 6.31, 17.9], [-2.23, 4.73, 17.9], [0.0, 9.47, 17.9], [-2.23, 3.16, 20.13], [-0.0, 7.89, 20.13], [2.23, 6.31, 20.13], [-0.0, 6.32, 22.36], [-2.23, 4.73, 22.35], [0.0, 9.47, 22.36], [-2.21, 3.16, 24.6], [0.0, 7.91, 24.57], [2.23, 6.3, 24.56], [0.02, 6.31, 26.77], [-2.24, 4.77, 26.83], [0.0, 9.61, 26.76], [-0.08, 9.4, 49.29], [2.15, 4.36, 48.54], [-2.17, 4.4, 48.55], [0.06, 3.01, 49.33], [2.37, 6.43, 46.95], [-0.01, 1.77, 46.99], [0.0, 7.97, 46.86], [-2.38, 6.46, 46.69], [-0.11, 3.24, 44.76], [-2.23, 4.82, 44.63], [2.24, 4.82, 44.63], [0.12, 9.56, 44.51], [-2.11, 6.4, 42.52], [0.0, 7.98, 42.4], [0.0, 1.67, 42.4], [2.12, 6.4, 42.29], [-0.11, 9.56, 40.3], [2.24, 4.82, 40.18], [-2.23, 4.82, 40.18], [0.12, 3.25, 40.06], [2.35, 6.4, 38.08], [0.0, 1.67, 37.96], [0.0, 7.98, 37.96], [-2.35, 6.4, 37.84], [-0.11, 3.25, 35.85], [-2.23, 4.82, 35.74], [2.24, 4.82, 35.74], [0.12, 9.56, 35.62], [-2.1, 6.41, 33.64], [0.02, 7.95, 33.56], [0.01, 1.66, 33.54], [2.12, 6.4, 33.4], [-0.12, 9.63, 31.54], [2.23, 4.88, 31.27], [-2.2, 4.8, 31.33], [0.15, 3.25, 31.21], [2.32, 6.19, 29.01], [-0.09, 1.72, 29.15], [0.07, 8.1, 29.24], [-2.31, 6.31, 28.95]], "relaxed_positions_A": [[2.23, 3.2, 6.73], [-0.0, 1.51, 6.92], [-2.23, 6.38, 6.67], [0.0, 12.62, 8.98], [2.23, 4.71, 8.97], [-0.0, 3.17, 8.96], [2.23, 3.16, 11.2], [0.0, 1.58, 11.2], [-2.23, 6.31, 11.2], [0.0, 0.0, 13.44], [2.23, 4.73, 13.44], [0.0, 3.16, 13.44], [-2.23, 9.47, 15.67], [0.0, 1.58, 15.67], [-2.23, 6.31, 15.67], [0.0, 0.0, 17.9], [2.23, 4.73, 17.9], [0.0, 3.16, 17.9], [2.23, 3.16, 20.13], [0.0, 1.58, 20.13], [-2.23, 6.31, 20.13], [-4.46, 6.32, 22.35], [2.23, 4.74, 22.35], [-0.0, 3.16, 22.35], [2.21, 3.16, 24.59], [-0.0, 1.59, 24.55], [-2.24, 6.31, 24.58], [-0.02, 0.09, 26.77], [2.25, 4.77, 26.78], [0.0, 3.21, 26.85], [-2.23, 3.2, 6.73], [-0.0, 7.82, 6.92], [2.23, 6.38, 6.67], [0.0, 6.31, 8.98], [-2.23, 4.71, 8.97], [-0.0, 9.48, 8.96], [-2.23, 3.16, 11.2], [0.0, 7.89, 11.2], [2.23, 6.31, 11.2], [0.0, 6.31, 13.44], [-2.23, 4.73, 13.44], [0.0, 9.47, 13.44], [-2.23, 3.16, 15.67], [0.0, 7.89, 15.67], [2.23, 6.31, 15.67], [0.0, 6.31, 17.9], [-2.23, 4.73, 17.9], [0.0, 9.47, 17.9], [-2.23, 3.16, 20.13], [0.0, 7.89, 20.13], [2.23, 6.31, 20.13], [-0.0, 6.32, 22.36], [-2.23, 4.74, 22.36], [0.0, 9.47, 22.37], [-2.21, 3.17, 24.6], [0.0, 7.91, 24.6], [2.24, 6.31, 24.56], [0.02, 6.3, 26.76], [-2.25, 4.79, 26.81], [-0.0, 9.59, 26.78], [-0.07, 9.39, 49.31], [2.16, 4.35, 48.55], [-2.16, 4.39, 48.57], [0.07, 3.0, 49.35], [2.38, 6.42, 46.97], [0.0, 1.76, 47.0], [0.01, 7.96, 46.87], [-2.37, 6.45, 46.71], [-0.1, 3.23, 44.78], [-2.22, 4.81, 44.65], [2.25, 4.81, 44.65], [0.13, 9.55, 44.53], [-2.1, 6.4, 42.54], [0.01, 7.97, 42.42], [0.01, 1.66, 42.42], [2.13, 6.4, 42.31], [-0.1, 9.55, 40.32], [2.25, 4.81, 40.2], [-2.22, 4.81, 40.2], [0.13, 3.24, 40.08], [2.36, 6.4, 38.1], [0.01, 1.66, 37.98], [0.01, 7.97, 37.98], [-2.34, 6.4, 37.86], [-0.1, 3.24, 35.87], [-2.22, 4.81, 35.76], [2.25, 4.81, 35.76], [0.13, 9.55, 35.64], [-2.11, 6.39, 33.66], [0.02, 7.94, 33.57], [0.01, 1.66, 33.54], [2.13, 6.39, 33.41], [-0.12, 9.6, 31.54], [2.23, 4.87, 31.27], [-2.2, 4.81, 31.33], [0.14, 3.24, 31.22], [2.31, 6.16, 29.02], [-0.1, 1.71, 29.16], [0.08, 8.06, 29.24], [-2.3, 6.3, 28.95]], "largest_force_eV_per_A": 0.033}, "notes_on_the_results": {"warnings": ["The slab of ZnSnSb₂ carries a field, by which its levels are put 0.13 eV lower at the interface than in its middle. The values are less sure for that.", "r²SCAN all but closes ZnSnSb₂'s gap, so its edges are less sure."]}, "run_times": ["structure search with the learned potential PET-MAD and D3 (100 atoms): 178 s on 16 vCPUs (AMD EPYC).", "r²SCAN+rVV10 potentials and edges of a bulk crystal in our DFT code, 2 runs (3 to 8 atoms): 7 to 10 s each on 16 vCPUs (AMD EPYC, Intel Xeon).", "HSE06 band edges of a bulk crystal in our DFT code, 2 runs (3 to 8 atoms): 7 to 34 s each on 16 vCPUs (AMD EPYC, Intel Xeon).", "r²SCAN+rVV10 relaxation of a slab in our DFT code, 3 runs (40 to 100 atoms): 55 to 207 s each on 16 vCPUs (Intel Xeon).", "r²SCAN+rVV10 single point of a slab in our DFT code, 3 runs (40 to 100 atoms): 46 to 352 s each on 16 vCPUs (Intel Xeon)."]}